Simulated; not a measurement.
{"series": "Core-level shifts of Na in wurtzite ZnO", "what_changes": "its site, its partner and the charge", "about": "These values are gathered from the members' own records, and the series may have further members that aren't given here. A pair of members is compared in the methods that have both. The methods disagree on it if two put it in opposite orders, each by more than any stated margin, and it's otherwise too close to tell if one is within that margin. Signs are counted likewise. A percentage is null where the mean size is within the margin. Agreement between methods doesn't show that they're right.", "quantities": [{"quantity": "its Na 1s shift, against the line of Na_Zn(-1) in the same crystal, in eV", "methods_and_checks": ["Each is a ΔSCF shift in VASP, with a whole core hole, on r²SCAN's structure in a cell of 140 sites, and is positive for a higher binding energy. A small v is a vacancy. This method missed its lab check: r²SCAN's shifts of hosts' atoms were a mean 56% off those measured for the same bonds at surfaces, at interfaces and in films, mostly too large at charged defects and too small at neutral ones, and its shifts of guests were 89% off. That of Si–H in silicon had the wrong sign, and no metal's line was checked."], "members": [{"member": "Al_Zn–Na_Zn(0)", "note": "The Na has 4 O at 2.16 to 2.23 Å.", "r²SCAN": 0.57, "HSE06": 0.59, "PBEsol": 0.54}, {"member": "F_O–Na_Zn(0)", "note": "The Na has 3 O at 2.16 to 2.18 Å and 1 F at 2.19 Å.", "r²SCAN": 0.92, "HSE06": 0.97, "PBEsol": 0.87}, {"member": "Ga_Zn–Na_Zn(0)", "note": "The Na has 4 O at 2.16 to 2.21 Å.", "r²SCAN": 0.52, "HSE06": 0.54, "PBEsol": 0.5}, {"member": "In_Zn–Na_Zn(0)", "note": "The Na has 4 O at 2.15 to 2.21 Å.", "r²SCAN": 0.44, "HSE06": 0.46, "PBEsol": 0.41}, {"member": "Mg_Zn–Na_Zn(-1)", "note": "The Na has 4 O at 2.18 to 2.19 Å.", "r²SCAN": 0.01, "HSE06": 0.01, "PBEsol": 0.01}, {"member": "Na_Zn–H_i(0)", "note": "The Na has 4 O at 2.18 to 2.27 Å.", "r²SCAN": 1.14, "HSE06": 1.18, "PBEsol": 1.08}, {"member": "Na_Zn–Li_i(0)", "note": "The Na has 4 O at 2.13 to 2.26 Å and 1 Li at 2.41 Å.", "r²SCAN": 0.82, "HSE06": 0.84, "PBEsol": 0.77}, {"member": "Na_Zn–S_O(+1)", "note": "The Na has 5 O at 2.16 to 2.72 Å, 3 Zn at 2.61 to 2.79 Å and 1 S at 2.68 Å.", "r²SCAN": 1.72, "HSE06": 1.77, "PBEsol": 1.57}, {"member": "Na_Zn–S_O(+3)", "note": "The Na has 6 O at 2.17 to 2.51 Å, 4 Zn at 2.64 to 2.77 Å and 1 S at 2.65 Å.", "r²SCAN": 2.93, "HSE06": 3.01, "PBEsol": 2.72}, {"member": "Na_Zn–Si_Zn(+1)", "note": "The Na has 4 O at 2.16 to 2.26 Å.", "r²SCAN": 1.06, "HSE06": 1.1, "PBEsol": 1.02}, {"member": "Na_Zn–v_O(+1)", "note": "The Na has 3 O at 2.15 to 2.18 Å.", "r²SCAN": 1.86, "HSE06": 1.99, "PBEsol": 1.78}, {"member": "Na_Zn–v_O(-1)", "note": "The Na has 3 O at 2.16 to 2.18 Å.", "r²SCAN": 0.46, "HSE06": 0.45, "PBEsol": 0.44}], "agreement": {"margin": 0.1, "all methods": {"on_each_member's_sign": {"agree": 11, "disagree": 0, "too_close_to_tell": 1}, "on_each_pair's_order": {"agree": 59, "disagree": 0, "too_close_to_tell": 7}}, "HSE06 against r²SCAN": {"on_each_member's_sign": {"agree": 11, "disagree": 0, "too_close_to_tell": 1}, "on_each_pair's_order": {"agree": 60, "disagree": 0, "too_close_to_tell": 6}, "mean_difference": 0.0383, "mean_absolute_difference_as_percent_of_the_mean_size": 3.9, "mean_absolute_difference_in_changes_between_members_as_percent_of_their_mean_size": 4.6}, "PBEsol against r²SCAN": {"on_each_member's_sign": {"agree": 11, "disagree": 0, "too_close_to_tell": 1}, "on_each_pair's_order": {"agree": 59, "disagree": 0, "too_close_to_tell": 7}, "mean_difference": -0.0617, "mean_absolute_difference_as_percent_of_the_mean_size": 5.9, "mean_absolute_difference_in_changes_between_members_as_percent_of_their_mean_size": 7.1}}}]}